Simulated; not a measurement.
{"material": "AlB2", "structure_type": "space group P6/mmm", "space_group": "P6/mmm (191)", "method": "Plane-wave PAW DFT, on a perfect, fully ordered crystal. r²SCAN, PBEsol and RPBE each relaxed it at 0 K within its space group, and searched its primitive cell for a lower electronic or magnetic state. Each keeps its own lattice. The main method is r²SCAN, whose lattice and moments any further method takes, with no such search. Spin–orbit coupling is left out unless it's named. The values are thermal means at 295 K over the interpolated bands' Fermi surface, of both spins. ρλ is the resistivity times the mean free path if every state has the same path, and at equal specularity and reflection a lower one usually means that walls and grain boundaries cost less. Its mean is that of the mean conductivity. The ballistic conductance is per area of the named plane. Sheets are counted in the double-zone scheme where the space group sticks bands together. These values have no lab check of their own.", "conventional_cell_by_method": {"r²SCAN": {"a_A": 2.9937, "c_A": 3.2691}, "PBEsol": {"a_A": 2.9975, "c_A": 3.2646}, "RPBE": {"a_A": 3.0244, "c_A": 3.3153}}, "primitive_cell_in_r²SCAN": {"vectors_A": [[2.9937, 0.0, 0.0], [-1.4969, 2.5926, 0.0], [0.0, 0.0, 3.2691]], "fractional_sites": [["Al", 0.0, 0.0, 0.0], ["B", 0.3333, 0.6667, 0.5], ["B", 0.6667, 0.3333, 0.5]]}, "by_method": {"r²SCAN": {"rho_lambda_1e-16_ohm_m2": {"along a": 11.2, "along c": 6.73, "mean": 9.16}, "ballistic_conductance_1e15_S_m2": {"(0001)": 1.02, "(10-10)": 0.744, "(11-20)": 0.708, "(10-11)": 0.823, "mean over all planes": 0.819}, "area_of_both_spins_per_A2": 33.4, "mean_speed_1e5_m_s": 15.8, "states_per_eV_and_atom": 0.117}, "PBEsol": {"rho_lambda_1e-16_ohm_m2": {"along a": 10.8, "along c": 6.73, "mean": 8.97}, "ballistic_conductance_1e15_S_m2": {"(0001)": 1.02, "(10-10)": 0.768, "(11-20)": 0.73, "(10-11)": 0.839, "mean over all planes": 0.836}, "area_of_both_spins_per_A2": 34.1, "mean_speed_1e5_m_s": 15.1, "states_per_eV_and_atom": 0.125}, "RPBE": {"rho_lambda_1e-16_ohm_m2": {"along a": 10.9, "along c": 6.71, "mean": 9.0}, "ballistic_conductance_1e15_S_m2": {"(0001)": 1.02, "(10-10)": 0.761, "(11-20)": 0.724, "(10-11)": 0.837, "mean over all planes": 0.834}, "area_of_both_spins_per_A2": 34.0, "mean_speed_1e5_m_s": 15.0, "states_per_eV_and_atom": 0.129}, "r²SCAN with spin–orbit coupling": {"rho_lambda_1e-16_ohm_m2": {"along a": 11.2, "along c": 6.73, "mean": 9.16}, "ballistic_conductance_1e15_S_m2": {"(0001)": 1.02, "(10-10)": 0.744, "(11-20)": 0.708, "(10-11)": 0.823, "mean over all planes": 0.819}, "area_of_both_spins_per_A2": 33.4, "mean_speed_1e5_m_s": 15.8, "states_per_eV_and_atom": 0.117}, "LAK": {"rho_lambda_1e-16_ohm_m2": {"along a": 11.2, "along c": 6.67, "mean": 9.13}, "ballistic_conductance_1e15_S_m2": {"(0001)": 1.02, "(10-10)": 0.743, "(11-20)": 0.708, "(10-11)": 0.826, "mean over all planes": 0.822}, "area_of_both_spins_per_A2": 33.5, "mean_speed_1e5_m_s": 16.1, "states_per_eV_and_atom": 0.115}, "TASK": {"rho_lambda_1e-16_ohm_m2": {"along a": 12.1, "along c": 7.06, "mean": 9.78}, "ballistic_conductance_1e15_S_m2": {"(0001)": 0.967, "(10-10)": 0.691, "(11-20)": 0.66, "(10-11)": 0.768, "mean over all planes": 0.767}, "area_of_both_spins_per_A2": 31.2, "mean_speed_1e5_m_s": 16.4, "states_per_eV_and_atom": 0.108}, "HSE06": {"rho_lambda_1e-16_ohm_m2": {"along a": 11.0, "along c": 6.95, "mean": 9.21}, "ballistic_conductance_1e15_S_m2": {"(0001)": 0.995, "(10-10)": 0.751, "(11-20)": 0.713, "(10-11)": 0.815, "mean over all planes": 0.814}, "area_of_both_spins_per_A2": 33.2, "mean_speed_1e5_m_s": 17.0, "states_per_eV_and_atom": 0.109}}, "mean_rho_lambda": {"range_across_methods_as_percent_of_their_mean": 8.9, "over_copper's_in_the_same_functional": {"r²SCAN": 1.39, "PBEsol": 1.37, "RPBE": 1.3, "r²SCAN with spin–orbit coupling": 1.39, "LAK": 1.38, "TASK": 1.49, "HSE06": 1.4}}, "sheets_in_r²SCAN_at_0_K_with_at_least_1_percent_of_the_area": [{"copies": 1, "form": "open", "percent_of_the_area": 72.0, "mean_speed_1e5_m_s": 17.5}, {"copies": 1, "form": "closed, around electrons", "percent_of_the_area": 11.0, "mean_speed_1e5_m_s": 10.1}, {"copies": 2, "form": "closed, around electrons", "percent_of_the_area": 16.0, "mean_speed_1e5_m_s": 12.5}], "percent_of_the_projected_states_within_0.1_eV_of_the_Fermi_level_in_r²SCAN": {"Al s": 26, "Al p": 19, "Al d": 7, "B s": 6, "B p": 43}, "run_times": ["r²SCAN relaxation of the crystal, with a search for lower electronic states, in the DFT code (3 atoms): 13 s on 32 vCPUs (AMD EPYC).", "PBEsol relaxation of the crystal, with a search for lower electronic states, in the DFT code (3 atoms): 26 s on 32 vCPUs (AMD EPYC).", "RPBE relaxation of the crystal, with a search for lower electronic states, in the DFT code (3 atoms): 14 s on 32 vCPUs (Intel Xeon).", "r²SCAN Fermi surface, in the DFT code (3 atoms): 55 s on 16 vCPUs (Intel Xeon Platinum 8488C).", "PBEsol Fermi surface, in the DFT code (3 atoms): 13 s on 16 vCPUs (Intel Xeon).", "RPBE Fermi surface, in the DFT code (3 atoms): 7 s on 16 vCPUs (Intel Xeon).", "r²SCAN with spin–orbit coupling Fermi surface, in the DFT code (3 atoms): 33 s on 16 vCPUs (Intel Xeon Platinum 8488C).", "LAK Fermi surface, in the DFT code (3 atoms): 10 s on 16 vCPUs (Intel Xeon 6975P-C).", "TASK Fermi surface, in the DFT code (3 atoms): 10 s on 16 vCPUs (Intel Xeon Platinum 8488C).", "HSE06 Fermi surface, in the DFT code (3 atoms): 12 s on 16 vCPUs (Intel Xeon Platinum 8488C)."]}